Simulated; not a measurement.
{"series": "Thermal ALD from Ni(CO)4 and SiH3N(CH3)2", "what_changes": "the film or its face", "about": "These values are gathered from the members' own records, and the series may have further members that aren't given here. A pair of members is compared in the methods that have both. The methods disagree on it if two put it in opposite orders, each by more than any stated margin, and it's otherwise too close to tell if one is within that margin. Signs are counted likewise. A percentage is null where the mean size is within the margin. Agreement between methods doesn't show that they're right.", "quantities": [{"quantity": "the lowest temperature at which the film grows, limited or not, in K", "methods_and_checks": ["Our own mean-field simulations of thermal ALD on one face of the film, every 25 °C from 50 to 650 °C, with rate constants from plane-wave DFT: rev-vdW-DF2's structures and vibrations, and each functional's single points. Doses are 10 Pa of the precursor for 2 s and 100 Pa of each co-reactant for 10 s. optB88-vdW is close kin to rev-vdW-DF2, and RPBE has no dispersion, which can give a molecule a false barrier to landing. The model has only the film's own surface and buries free carbon only where a quantity says so, so it can miss the decomposition that ends a real window. It assumes that by-products never return, so that an uphill cycle can run, that a dose of Si or B limits itself, and that just one layer of a compound film can react in a cycle, and mixes freely. It also assumes that H and a co-reactant's own species don't crowd the precursor's, though in DFT's layers they do. Many windows rest on that, so a note gives rev-vdW-DF2's value with shared crowding where it differs. Each cycle has its own list of steps, whose choice can change a carbon-bearing precursor's growth hundreds of times, and decide whether there is any. A full layer can jam, since a step's products need their whole size in it, which can give a false lack of growth. Growth can be very sensitive to those sizes: making one residue 7% smaller cut one cycle's a hundredfold, and giving fragments that differ only in H their own sizes, in place of one, moved some onsets by over 200 K, in several functionals alike. Growth counts as the film's where it's near its composition, the precursor doesn't go on depositing with its residues, and no one foreign solid stays favoured, with over one atom a nm² of its foreign elements on the face, through all the doses (in unlimited growth, the precursor's) of the last cycle, or of most of the last ones where they swing. One usually is after some dose, so a real film may be impure. Growth doesn't count as self-limited where a longer dose of the precursor, or of a co-reactant with Al or Zn, was found to raise the deposit steeply, to several layers. All four functionals put every checked deposition from a halide, a carbonyl or RuO4 too far uphill, by about half of its enthalpy's mean size, so a lack of growth, or etching, may be false even where they agree. This model missed our pass mark against published processes (70% of each outcome right, and temperatures within 50 K, better than guessing their median and 75% in order). So did an earlier version, whose cases guided its changes. It ran at its own doses, on flat faces, and is fitted to no case, but wasn't built blind to any. Growth counted, self-limited or not, at any temperature that the paper tried, unless one foreign solid stayed favoured. The figures are rev-vdW-DF2's. Its new cases are too few for a pass. Of 6 processes that grew the metal, it grew it in 3, but all of those are just old cases with one more dose. In 6 that grew an oxide or a nitride, it grew no metal, but nothing else either. For 7 precursors, its temperatures of decomposition were a mean 219 K from the published ones (42% of the absolute temperature; +162 K with its sign), or 120 K (23%; +40 K) if their carbon can become graphite, against 85 K for guessing their median. Many of the published ones are only upper bounds, and one is disputed. On the old cases, which are no test of the changes, it grew the metal in 19 of the 24 that did (RPBE in 4, and rev-vdW-DF2 in 2 if every adsorbate crowds every other), and wrongly in 3 of the 11 that didn't. It was off by 78 K (16%; +58 K) in 18 lowest reported temperatures of growth, against 47 K for guessing, and by 267 K (50%; +255 K) in 8 of decomposition, or 126 K (24%; +37 K) with graphite, against 86 K. Temperatures outside 50 to 650 °C count as those ends, and without graphite 9 of the 15 precursors didn't decompose below 650 °C. Most of the processes that grew the metal burn the ligands of Ru, Rh or Ir, and none confirms the model's growth from a chloride, or of a silicide or an aluminide. The model also missed our pass mark on published processes for Co, Cu, Ni, Pt, W and four nitrides, with no silicide or aluminide among them. They were listed beforehand, but the model was then changed after runs on closely related cycles, and a few weren't calculated. In rev-vdW-DF2 it grew the metal in 13 of 15 that did (7 if every adsorbate crowds every other, and 4 in RPBE), though two of those were only a Cu precursor's own decomposition. The count stayed at 13 until more of nitrogen's steps were added, which made it 14, but that came after these results had been seen, so the gain is no test. It grew the metal in just 2 of 12 more that had been set aside as poorer tests. It grew a conducting nitride in 2 of 10 that did, and only from 450 °C. Of 28 that gave an oxide, another nitride or nothing, it wrongly grew the conductor in 11 (4 with that crowding), and nothing in 14. With O₂ or O₃ as the only co-reactant, all 12 processes of Co, Cu, Ni and W really gave oxides, but it gave the metal in 7. It was off by a mean 122 K (23% of the absolute temperature; +89 K with its sign) in 11 lowest reported temperatures of growth, most of all on the nitrides, against 79 K for guessing their median. In 11 temperatures of decomposition, many only bounds and none on Cu or Ni, it was off by 264 K (51%; +264 K), or 135 K (26%; +84 K) with graphite, against 66 K. Those figures count as 650 °C the 2 that didn't grow below that, and the 7 that didn't decompose (1 with graphite)."], "members": [{"member": "NiSi(010)", "note": "None up to 923 K in rev-vdW-DF2, r²SCAN+rVV10 and RPBE. Perhaps lower in optB88-vdW. Any metal from the precursor by itself grows at this compound face's rates, though it would soon cover the face, so such growth may be false. The precursor's carbon has no sink in the model's main runs, so any that stays shuts the face, and limits the growth by assumption. A lack of deposition by the precursor alone, or a window's upper end, is therefore no sign that it's stable. In the other limit, if its carbon can also become graphite with no barrier, which may be too easy, the precursor alone first goes on depositing at 50 °C in rev-vdW-DF2. Only bare C atoms and chains become graphite, so any other fragments can jam the face, and delay that by over 100 K. In rev-vdW-DF2 at 50 to 200 °C a dose converts or removes nearly all of the main solid in the one layer within reach, so with a deeper reach it might go on. Near or below the simulated amounts of Ni*, DFT's layers rebuild the face or react, so their saturation is unsure, and a real face may go on reacting.", "optB88-vdW": 323.0}, {"member": "NiSi(111)", "note": "None up to 923 K in rev-vdW-DF2, r²SCAN+rVV10, optB88-vdW and RPBE. Any metal from the precursor by itself grows at this compound face's rates, though it would soon cover the face, so such growth may be false. The precursor's carbon has no sink in the model's main runs, so any that stays shuts the face, and limits the growth by assumption. A lack of deposition by the precursor alone, or a window's upper end, is therefore no sign that it's stable. In the other limit, if its carbon can also become graphite with no barrier, which may be too easy, the precursor alone first goes on depositing at 250 °C in rev-vdW-DF2. Only bare C atoms and chains become graphite, so any other fragments can jam the face, and delay that by over 100 K. Growth counts as self-limited at 325 °C in rev-vdW-DF2, though it's unlimited at a lower temperature. Only thresholds tell the two apart, so it may still rise in step with the dose. In rev-vdW-DF2 at 325 to 400 °C a dose converts or removes nearly all of the main solid in the one layer within reach, so with a deeper reach it might go on."}, {"member": "NiSi₂(111)", "note": "None up to 923 K in RPBE. With shared crowding, none. The cycles already deposit from 448 K in rev-vdW-DF2 (solid SiO2), 473 K in r²SCAN+rVV10 (solid SiO2) and 423 K in optB88-vdW (solid SiO2), and only the favouring of that solid keeps this from counting. How much of it would form wasn't calculated. Any metal from the precursor by itself grows at this compound face's rates, though it would soon cover the face, so such growth may be false. At 225 to 250 °C in rev-vdW-DF2; 250 °C in r²SCAN+rVV10; 200 °C in optB88-vdW the deposit rises in step with the precursor's dose, though the precursor alone deposits almost nothing. That run has only the shared steps, and may crowd the precursor's own O, N or Si differently, so either result may be false. The precursor's carbon has no sink in the model's main runs, so any that stays shuts the face, and limits the growth by assumption. A lack of deposition by the precursor alone, or a window's upper end, is therefore no sign that it's stable. In the other limit, if its carbon can also become graphite with no barrier, which may be too easy, the precursor alone first goes on depositing at 275 °C in rev-vdW-DF2. Only bare C atoms and chains become graphite, so any other fragments can jam the face, and delay that by over 100 K.", "rev-vdW-DF2": 473.0, "r²SCAN+rVV10": 523.0, "optB88-vdW": 448.0}, {"member": "δ-Ni₂Si(100)", "note": "None up to 923 K in rev-vdW-DF2, r²SCAN+rVV10 and optB88-vdW. The cycles already deposit from 398 K in RPBE (solid C), and only the favouring of that solid keeps this from counting. How much of it would form wasn't calculated. Any metal from the precursor by itself grows at this compound face's rates, though it would soon cover the face, so such growth may be false. The precursor's carbon has no sink in the model's main runs, so any that stays shuts the face, and limits the growth by assumption. A lack of deposition by the precursor alone, or a window's upper end, is therefore no sign that it's stable. In the other limit, if its carbon can also become graphite with no barrier, which may be too easy, the precursor alone first goes on depositing at 50 °C in rev-vdW-DF2. Only bare C atoms and chains become graphite, so any other fragments can jam the face, and delay that by over 100 K. Near or below the simulated amounts of Si*, DFT's layers rebuild the face or react, so their saturation is unsure, and a real face may go on reacting.", "RPBE": 798.0}]}, {"quantity": "the lowest temperature at which the precursor by itself goes on depositing its metal, or a carbide, nitride, oxide or phosphide of it, in K", "methods_and_checks": ["Our own mean-field simulations of thermal ALD on one face of the film, every 25 °C from 50 to 650 °C, with rate constants from plane-wave DFT: rev-vdW-DF2's structures and vibrations, and each functional's single points. Doses are 10 Pa of the precursor for 2 s and 100 Pa of each co-reactant for 10 s. optB88-vdW is close kin to rev-vdW-DF2, and RPBE has no dispersion, which can give a molecule a false barrier to landing. The model has only the film's own surface and buries free carbon only where a quantity says so, so it can miss the decomposition that ends a real window. It assumes that by-products never return, so that an uphill cycle can run, that a dose of Si or B limits itself, and that just one layer of a compound film can react in a cycle, and mixes freely. It also assumes that H and a co-reactant's own species don't crowd the precursor's, though in DFT's layers they do. Many windows rest on that, so a note gives rev-vdW-DF2's value with shared crowding where it differs. Each cycle has its own list of steps, whose choice can change a carbon-bearing precursor's growth hundreds of times, and decide whether there is any. A full layer can jam, since a step's products need their whole size in it, which can give a false lack of growth. Growth can be very sensitive to those sizes: making one residue 7% smaller cut one cycle's a hundredfold, and giving fragments that differ only in H their own sizes, in place of one, moved some onsets by over 200 K, in several functionals alike. Growth counts as the film's where it's near its composition, the precursor doesn't go on depositing with its residues, and no one foreign solid stays favoured, with over one atom a nm² of its foreign elements on the face, through all the doses (in unlimited growth, the precursor's) of the last cycle, or of most of the last ones where they swing. One usually is after some dose, so a real film may be impure. Growth doesn't count as self-limited where a longer dose of the precursor, or of a co-reactant with Al or Zn, was found to raise the deposit steeply, to several layers. All four functionals put every checked deposition from a halide, a carbonyl or RuO4 too far uphill, by about half of its enthalpy's mean size, so a lack of growth, or etching, may be false even where they agree. This model missed our pass mark against published processes (70% of each outcome right, and temperatures within 50 K, better than guessing their median and 75% in order). So did an earlier version, whose cases guided its changes. It ran at its own doses, on flat faces, and is fitted to no case, but wasn't built blind to any. Growth counted, self-limited or not, at any temperature that the paper tried, unless one foreign solid stayed favoured. The figures are rev-vdW-DF2's. Its new cases are too few for a pass. Of 6 processes that grew the metal, it grew it in 3, but all of those are just old cases with one more dose. In 6 that grew an oxide or a nitride, it grew no metal, but nothing else either. For 7 precursors, its temperatures of decomposition were a mean 219 K from the published ones (42% of the absolute temperature; +162 K with its sign), or 120 K (23%; +40 K) if their carbon can become graphite, against 85 K for guessing their median. Many of the published ones are only upper bounds, and one is disputed. On the old cases, which are no test of the changes, it grew the metal in 19 of the 24 that did (RPBE in 4, and rev-vdW-DF2 in 2 if every adsorbate crowds every other), and wrongly in 3 of the 11 that didn't. It was off by 78 K (16%; +58 K) in 18 lowest reported temperatures of growth, against 47 K for guessing, and by 267 K (50%; +255 K) in 8 of decomposition, or 126 K (24%; +37 K) with graphite, against 86 K. Temperatures outside 50 to 650 °C count as those ends, and without graphite 9 of the 15 precursors didn't decompose below 650 °C. Most of the processes that grew the metal burn the ligands of Ru, Rh or Ir, and none confirms the model's growth from a chloride, or of a silicide or an aluminide. The model also missed our pass mark on published processes for Co, Cu, Ni, Pt, W and four nitrides, with no silicide or aluminide among them. They were listed beforehand, but the model was then changed after runs on closely related cycles, and a few weren't calculated. In rev-vdW-DF2 it grew the metal in 13 of 15 that did (7 if every adsorbate crowds every other, and 4 in RPBE), though two of those were only a Cu precursor's own decomposition. The count stayed at 13 until more of nitrogen's steps were added, which made it 14, but that came after these results had been seen, so the gain is no test. It grew the metal in just 2 of 12 more that had been set aside as poorer tests. It grew a conducting nitride in 2 of 10 that did, and only from 450 °C. Of 28 that gave an oxide, another nitride or nothing, it wrongly grew the conductor in 11 (4 with that crowding), and nothing in 14. With O₂ or O₃ as the only co-reactant, all 12 processes of Co, Cu, Ni and W really gave oxides, but it gave the metal in 7. It was off by a mean 122 K (23% of the absolute temperature; +89 K with its sign) in 11 lowest reported temperatures of growth, most of all on the nitrides, against 79 K for guessing their median. In 11 temperatures of decomposition, many only bounds and none on Cu or Ni, it was off by 264 K (51%; +264 K), or 135 K (26%; +84 K) with graphite, against 66 K. Those figures count as 650 °C the 2 that didn't grow below that, and the 7 that didn't decompose (1 with graphite)."], "members": [{"member": "NiSi(010)", "note": "Perhaps lower in rev-vdW-DF2 and optB88-vdW. Any metal from the precursor by itself grows at this compound face's rates, though it would soon cover the face, so such growth may be false. The precursor's carbon has no sink in the model's main runs, so any that stays shuts the face, and limits the growth by assumption. A lack of deposition by the precursor alone, or a window's upper end, is therefore no sign that it's stable. In the other limit, if its carbon can also become graphite with no barrier, which may be too easy, the precursor alone first goes on depositing at 50 °C in rev-vdW-DF2. Only bare C atoms and chains become graphite, so any other fragments can jam the face, and delay that by over 100 K. Near or below the simulated amounts of Ni*, DFT's layers rebuild the face or react, so their saturation is unsure, and a real face may go on reacting.", "rev-vdW-DF2": 323.0, "r²SCAN+rVV10": 348.0, "optB88-vdW": 323.0, "RPBE": 598.0}, {"member": "NiSi(111)", "note": "No temperature can be given in RPBE. Any metal from the precursor by itself grows at this compound face's rates, though it would soon cover the face, so such growth may be false. The precursor's carbon has no sink in the model's main runs, so any that stays shuts the face, and limits the growth by assumption. A lack of deposition by the precursor alone, or a window's upper end, is therefore no sign that it's stable. In the other limit, if its carbon can also become graphite with no barrier, which may be too easy, the precursor alone first goes on depositing at 250 °C in rev-vdW-DF2. Only bare C atoms and chains become graphite, so any other fragments can jam the face, and delay that by over 100 K.", "rev-vdW-DF2": 523.0, "r²SCAN+rVV10": 548.0, "optB88-vdW": 548.0}, {"member": "NiSi₂(111)", "note": "No temperature can be given in RPBE. With shared crowding, none. Any metal from the precursor by itself grows at this compound face's rates, though it would soon cover the face, so such growth may be false. At 225 to 250 °C in rev-vdW-DF2; 250 °C in r²SCAN+rVV10; 200 °C in optB88-vdW the deposit rises in step with the precursor's dose, though the precursor alone deposits almost nothing. That run has only the shared steps, and may crowd the precursor's own O, N or Si differently, so either result may be false. The precursor's carbon has no sink in the model's main runs, so any that stays shuts the face, and limits the growth by assumption. A lack of deposition by the precursor alone, or a window's upper end, is therefore no sign that it's stable. In the other limit, if its carbon can also become graphite with no barrier, which may be too easy, the precursor alone first goes on depositing at 275 °C in rev-vdW-DF2. Only bare C atoms and chains become graphite, so any other fragments can jam the face, and delay that by over 100 K.", "rev-vdW-DF2": 548.0, "r²SCAN+rVV10": 548.0, "optB88-vdW": 498.0}, {"member": "δ-Ni₂Si(100)", "note": "Perhaps lower in rev-vdW-DF2, r²SCAN+rVV10, optB88-vdW and RPBE. Any metal from the precursor by itself grows at this compound face's rates, though it would soon cover the face, so such growth may be false. The precursor's carbon has no sink in the model's main runs, so any that stays shuts the face, and limits the growth by assumption. A lack of deposition by the precursor alone, or a window's upper end, is therefore no sign that it's stable. In the other limit, if its carbon can also become graphite with no barrier, which may be too easy, the precursor alone first goes on depositing at 50 °C in rev-vdW-DF2. Only bare C atoms and chains become graphite, so any other fragments can jam the face, and delay that by over 100 K.", "rev-vdW-DF2": 323.0, "r²SCAN+rVV10": 323.0, "optB88-vdW": 323.0, "RPBE": 323.0}], "agreement": {"margin": 25.0, "all methods but RPBE": {"on_each_member's_sign": {"agree": 4, "disagree": 0}, "on_each_pair's_order": {"agree": 4, "disagree": 0, "too_close_to_tell": 2}}, "all methods": {"on_each_member's_sign": {"agree": 4, "disagree": 0}, "on_each_pair's_order": {"agree": 4, "disagree": 0, "too_close_to_tell": 2}}, "r²SCAN+rVV10 against rev-vdW-DF2": {"on_each_member's_sign": {"agree": 4, "disagree": 0}, "on_each_pair's_order": {"agree": 4, "disagree": 0, "too_close_to_tell": 2}, "mean_difference": 12.5, "mean_absolute_difference_as_percent_of_the_mean_size": 2.9, "mean_absolute_difference_in_changes_between_members_as_percent_of_their_mean_size": 11.4}, "optB88-vdW against rev-vdW-DF2": {"on_each_member's_sign": {"agree": 4, "disagree": 0}, "on_each_pair's_order": {"agree": 4, "disagree": 0, "too_close_to_tell": 2}, "mean_difference": -6.25, "mean_absolute_difference_as_percent_of_the_mean_size": 4.4, "mean_absolute_difference_in_changes_between_members_as_percent_of_their_mean_size": 25.7}, "RPBE against rev-vdW-DF2": {"on_each_member's_sign": {"agree": 2, "disagree": 0}, "on_each_pair's_order": {"agree": 0, "disagree": 0, "too_close_to_tell": 1}, "mean_difference": 138.0, "mean_absolute_difference_as_percent_of_the_mean_size": 42.6, "mean_absolute_difference_in_changes_between_members_as_percent_of_their_mean_size": null}}}, {"quantity": "the lowest temperature at which the precursor by itself goes on depositing if its carbon can also become graphite with no barrier, in K", "methods_and_checks": ["Our own mean-field simulations of thermal ALD on one face of the film, every 25 °C from 50 to 650 °C, with rate constants from plane-wave DFT: rev-vdW-DF2's structures and vibrations, and each functional's single points. Doses are 10 Pa of the precursor for 2 s and 100 Pa of each co-reactant for 10 s. optB88-vdW is close kin to rev-vdW-DF2, and RPBE has no dispersion, which can give a molecule a false barrier to landing. The model has only the film's own surface and buries free carbon only where a quantity says so, so it can miss the decomposition that ends a real window. It assumes that by-products never return, so that an uphill cycle can run, that a dose of Si or B limits itself, and that just one layer of a compound film can react in a cycle, and mixes freely. It also assumes that H and a co-reactant's own species don't crowd the precursor's, though in DFT's layers they do. Many windows rest on that, so a note gives rev-vdW-DF2's value with shared crowding where it differs. Each cycle has its own list of steps, whose choice can change a carbon-bearing precursor's growth hundreds of times, and decide whether there is any. A full layer can jam, since a step's products need their whole size in it, which can give a false lack of growth. Growth can be very sensitive to those sizes: making one residue 7% smaller cut one cycle's a hundredfold, and giving fragments that differ only in H their own sizes, in place of one, moved some onsets by over 200 K, in several functionals alike. Growth counts as the film's where it's near its composition, the precursor doesn't go on depositing with its residues, and no one foreign solid stays favoured, with over one atom a nm² of its foreign elements on the face, through all the doses (in unlimited growth, the precursor's) of the last cycle, or of most of the last ones where they swing. One usually is after some dose, so a real film may be impure. Growth doesn't count as self-limited where a longer dose of the precursor, or of a co-reactant with Al or Zn, was found to raise the deposit steeply, to several layers. All four functionals put every checked deposition from a halide, a carbonyl or RuO4 too far uphill, by about half of its enthalpy's mean size, so a lack of growth, or etching, may be false even where they agree. This model missed our pass mark against published processes (70% of each outcome right, and temperatures within 50 K, better than guessing their median and 75% in order). So did an earlier version, whose cases guided its changes. It ran at its own doses, on flat faces, and is fitted to no case, but wasn't built blind to any. Growth counted, self-limited or not, at any temperature that the paper tried, unless one foreign solid stayed favoured. The figures are rev-vdW-DF2's. Its new cases are too few for a pass. Of 6 processes that grew the metal, it grew it in 3, but all of those are just old cases with one more dose. In 6 that grew an oxide or a nitride, it grew no metal, but nothing else either. For 7 precursors, its temperatures of decomposition were a mean 219 K from the published ones (42% of the absolute temperature; +162 K with its sign), or 120 K (23%; +40 K) if their carbon can become graphite, against 85 K for guessing their median. Many of the published ones are only upper bounds, and one is disputed. On the old cases, which are no test of the changes, it grew the metal in 19 of the 24 that did (RPBE in 4, and rev-vdW-DF2 in 2 if every adsorbate crowds every other), and wrongly in 3 of the 11 that didn't. It was off by 78 K (16%; +58 K) in 18 lowest reported temperatures of growth, against 47 K for guessing, and by 267 K (50%; +255 K) in 8 of decomposition, or 126 K (24%; +37 K) with graphite, against 86 K. Temperatures outside 50 to 650 °C count as those ends, and without graphite 9 of the 15 precursors didn't decompose below 650 °C. Most of the processes that grew the metal burn the ligands of Ru, Rh or Ir, and none confirms the model's growth from a chloride, or of a silicide or an aluminide. The model also missed our pass mark on published processes for Co, Cu, Ni, Pt, W and four nitrides, with no silicide or aluminide among them. They were listed beforehand, but the model was then changed after runs on closely related cycles, and a few weren't calculated. In rev-vdW-DF2 it grew the metal in 13 of 15 that did (7 if every adsorbate crowds every other, and 4 in RPBE), though two of those were only a Cu precursor's own decomposition. The count stayed at 13 until more of nitrogen's steps were added, which made it 14, but that came after these results had been seen, so the gain is no test. It grew the metal in just 2 of 12 more that had been set aside as poorer tests. It grew a conducting nitride in 2 of 10 that did, and only from 450 °C. Of 28 that gave an oxide, another nitride or nothing, it wrongly grew the conductor in 11 (4 with that crowding), and nothing in 14. With O₂ or O₃ as the only co-reactant, all 12 processes of Co, Cu, Ni and W really gave oxides, but it gave the metal in 7. It was off by a mean 122 K (23% of the absolute temperature; +89 K with its sign) in 11 lowest reported temperatures of growth, most of all on the nitrides, against 79 K for guessing their median. In 11 temperatures of decomposition, many only bounds and none on Cu or Ni, it was off by 264 K (51%; +264 K), or 135 K (26%; +84 K) with graphite, against 66 K. Those figures count as 650 °C the 2 that didn't grow below that, and the 7 that didn't decompose (1 with graphite)."], "members": [{"member": "NiSi(010)", "note": "Perhaps lower in rev-vdW-DF2 and optB88-vdW. Any metal from the precursor by itself grows at this compound face's rates, though it would soon cover the face, so such growth may be false. The precursor's carbon has no sink in the model's main runs, so any that stays shuts the face, and limits the growth by assumption. A lack of deposition by the precursor alone, or a window's upper end, is therefore no sign that it's stable. In the other limit, if its carbon can also become graphite with no barrier, which may be too easy, the precursor alone first goes on depositing at 50 °C in rev-vdW-DF2. Only bare C atoms and chains become graphite, so any other fragments can jam the face, and delay that by over 100 K. Near or below the simulated amounts of Ni*, DFT's layers rebuild the face or react, so their saturation is unsure, and a real face may go on reacting.", "rev-vdW-DF2": 323.0, "r²SCAN+rVV10": 348.0, "optB88-vdW": 323.0, "RPBE": 598.0}, {"member": "NiSi(111)", "note": "No temperature can be given in RPBE. Any metal from the precursor by itself grows at this compound face's rates, though it would soon cover the face, so such growth may be false. The precursor's carbon has no sink in the model's main runs, so any that stays shuts the face, and limits the growth by assumption. A lack of deposition by the precursor alone, or a window's upper end, is therefore no sign that it's stable. In the other limit, if its carbon can also become graphite with no barrier, which may be too easy, the precursor alone first goes on depositing at 250 °C in rev-vdW-DF2. Only bare C atoms and chains become graphite, so any other fragments can jam the face, and delay that by over 100 K.", "rev-vdW-DF2": 523.0, "r²SCAN+rVV10": 548.0, "optB88-vdW": 548.0}, {"member": "NiSi₂(111)", "note": "No temperature can be given in RPBE. With shared crowding, none. Any metal from the precursor by itself grows at this compound face's rates, though it would soon cover the face, so such growth may be false. At 225 to 250 °C in rev-vdW-DF2; 250 °C in r²SCAN+rVV10; 200 °C in optB88-vdW the deposit rises in step with the precursor's dose, though the precursor alone deposits almost nothing. That run has only the shared steps, and may crowd the precursor's own O, N or Si differently, so either result may be false. The precursor's carbon has no sink in the model's main runs, so any that stays shuts the face, and limits the growth by assumption. A lack of deposition by the precursor alone, or a window's upper end, is therefore no sign that it's stable. In the other limit, if its carbon can also become graphite with no barrier, which may be too easy, the precursor alone first goes on depositing at 275 °C in rev-vdW-DF2. Only bare C atoms and chains become graphite, so any other fragments can jam the face, and delay that by over 100 K.", "rev-vdW-DF2": 548.0, "r²SCAN+rVV10": 548.0, "optB88-vdW": 498.0}, {"member": "δ-Ni₂Si(100)", "note": "Perhaps lower in rev-vdW-DF2, r²SCAN+rVV10, optB88-vdW and RPBE. Any metal from the precursor by itself grows at this compound face's rates, though it would soon cover the face, so such growth may be false. The precursor's carbon has no sink in the model's main runs, so any that stays shuts the face, and limits the growth by assumption. A lack of deposition by the precursor alone, or a window's upper end, is therefore no sign that it's stable. In the other limit, if its carbon can also become graphite with no barrier, which may be too easy, the precursor alone first goes on depositing at 50 °C in rev-vdW-DF2. Only bare C atoms and chains become graphite, so any other fragments can jam the face, and delay that by over 100 K.", "rev-vdW-DF2": 323.0, "r²SCAN+rVV10": 323.0, "optB88-vdW": 323.0, "RPBE": 323.0}], "agreement": {"margin": 25.0, "all methods but RPBE": {"on_each_member's_sign": {"agree": 4, "disagree": 0}, "on_each_pair's_order": {"agree": 4, "disagree": 0, "too_close_to_tell": 2}}, "all methods": {"on_each_member's_sign": {"agree": 4, "disagree": 0}, "on_each_pair's_order": {"agree": 4, "disagree": 0, "too_close_to_tell": 2}}, "r²SCAN+rVV10 against rev-vdW-DF2": {"on_each_member's_sign": {"agree": 4, "disagree": 0}, "on_each_pair's_order": {"agree": 4, "disagree": 0, "too_close_to_tell": 2}, "mean_difference": 12.5, "mean_absolute_difference_as_percent_of_the_mean_size": 2.9, "mean_absolute_difference_in_changes_between_members_as_percent_of_their_mean_size": 11.4}, "optB88-vdW against rev-vdW-DF2": {"on_each_member's_sign": {"agree": 4, "disagree": 0}, "on_each_pair's_order": {"agree": 4, "disagree": 0, "too_close_to_tell": 2}, "mean_difference": -6.25, "mean_absolute_difference_as_percent_of_the_mean_size": 4.4, "mean_absolute_difference_in_changes_between_members_as_percent_of_their_mean_size": 25.7}, "RPBE against rev-vdW-DF2": {"on_each_member's_sign": {"agree": 2, "disagree": 0}, "on_each_pair's_order": {"agree": 0, "disagree": 0, "too_close_to_tell": 1}, "mean_difference": 138.0, "mean_absolute_difference_as_percent_of_the_mean_size": 42.6, "mean_absolute_difference_in_changes_between_members_as_percent_of_their_mean_size": null}}}, {"quantity": "the width of the film's window of self-limited growth up to 400 °C, in K (25 for each temperature in it)", "methods_and_checks": ["Our own mean-field simulations of thermal ALD on one face of the film, every 25 °C from 50 to 650 °C, with rate constants from plane-wave DFT: rev-vdW-DF2's structures and vibrations, and each functional's single points. Doses are 10 Pa of the precursor for 2 s and 100 Pa of each co-reactant for 10 s. optB88-vdW is close kin to rev-vdW-DF2, and RPBE has no dispersion, which can give a molecule a false barrier to landing. The model has only the film's own surface and buries free carbon only where a quantity says so, so it can miss the decomposition that ends a real window. It assumes that by-products never return, so that an uphill cycle can run, that a dose of Si or B limits itself, and that just one layer of a compound film can react in a cycle, and mixes freely. It also assumes that H and a co-reactant's own species don't crowd the precursor's, though in DFT's layers they do. Many windows rest on that, so a note gives rev-vdW-DF2's value with shared crowding where it differs. Each cycle has its own list of steps, whose choice can change a carbon-bearing precursor's growth hundreds of times, and decide whether there is any. A full layer can jam, since a step's products need their whole size in it, which can give a false lack of growth. Growth can be very sensitive to those sizes: making one residue 7% smaller cut one cycle's a hundredfold, and giving fragments that differ only in H their own sizes, in place of one, moved some onsets by over 200 K, in several functionals alike. Growth counts as the film's where it's near its composition, the precursor doesn't go on depositing with its residues, and no one foreign solid stays favoured, with over one atom a nm² of its foreign elements on the face, through all the doses (in unlimited growth, the precursor's) of the last cycle, or of most of the last ones where they swing. One usually is after some dose, so a real film may be impure. Growth doesn't count as self-limited where a longer dose of the precursor, or of a co-reactant with Al or Zn, was found to raise the deposit steeply, to several layers. All four functionals put every checked deposition from a halide, a carbonyl or RuO4 too far uphill, by about half of its enthalpy's mean size, so a lack of growth, or etching, may be false even where they agree. This model missed our pass mark against published processes (70% of each outcome right, and temperatures within 50 K, better than guessing their median and 75% in order). So did an earlier version, whose cases guided its changes. It ran at its own doses, on flat faces, and is fitted to no case, but wasn't built blind to any. Growth counted, self-limited or not, at any temperature that the paper tried, unless one foreign solid stayed favoured. The figures are rev-vdW-DF2's. Its new cases are too few for a pass. Of 6 processes that grew the metal, it grew it in 3, but all of those are just old cases with one more dose. In 6 that grew an oxide or a nitride, it grew no metal, but nothing else either. For 7 precursors, its temperatures of decomposition were a mean 219 K from the published ones (42% of the absolute temperature; +162 K with its sign), or 120 K (23%; +40 K) if their carbon can become graphite, against 85 K for guessing their median. Many of the published ones are only upper bounds, and one is disputed. On the old cases, which are no test of the changes, it grew the metal in 19 of the 24 that did (RPBE in 4, and rev-vdW-DF2 in 2 if every adsorbate crowds every other), and wrongly in 3 of the 11 that didn't. It was off by 78 K (16%; +58 K) in 18 lowest reported temperatures of growth, against 47 K for guessing, and by 267 K (50%; +255 K) in 8 of decomposition, or 126 K (24%; +37 K) with graphite, against 86 K. Temperatures outside 50 to 650 °C count as those ends, and without graphite 9 of the 15 precursors didn't decompose below 650 °C. Most of the processes that grew the metal burn the ligands of Ru, Rh or Ir, and none confirms the model's growth from a chloride, or of a silicide or an aluminide. The model also missed our pass mark on published processes for Co, Cu, Ni, Pt, W and four nitrides, with no silicide or aluminide among them. They were listed beforehand, but the model was then changed after runs on closely related cycles, and a few weren't calculated. In rev-vdW-DF2 it grew the metal in 13 of 15 that did (7 if every adsorbate crowds every other, and 4 in RPBE), though two of those were only a Cu precursor's own decomposition. The count stayed at 13 until more of nitrogen's steps were added, which made it 14, but that came after these results had been seen, so the gain is no test. It grew the metal in just 2 of 12 more that had been set aside as poorer tests. It grew a conducting nitride in 2 of 10 that did, and only from 450 °C. Of 28 that gave an oxide, another nitride or nothing, it wrongly grew the conductor in 11 (4 with that crowding), and nothing in 14. With O₂ or O₃ as the only co-reactant, all 12 processes of Co, Cu, Ni and W really gave oxides, but it gave the metal in 7. It was off by a mean 122 K (23% of the absolute temperature; +89 K with its sign) in 11 lowest reported temperatures of growth, most of all on the nitrides, against 79 K for guessing their median. In 11 temperatures of decomposition, many only bounds and none on Cu or Ni, it was off by 264 K (51%; +264 K), or 135 K (26%; +84 K) with graphite, against 66 K. Those figures count as 650 °C the 2 that didn't grow below that, and the 7 that didn't decompose (1 with graphite)."], "members": [{"member": "NiSi(010)", "note": "Any metal from the precursor by itself grows at this compound face's rates, though it would soon cover the face, so such growth may be false. The precursor's carbon has no sink in the model's main runs, so any that stays shuts the face, and limits the growth by assumption. A lack of deposition by the precursor alone, or a window's upper end, is therefore no sign that it's stable. In the other limit, if its carbon can also become graphite with no barrier, which may be too easy, the precursor alone first goes on depositing at 50 °C in rev-vdW-DF2. Only bare C atoms and chains become graphite, so any other fragments can jam the face, and delay that by over 100 K. In rev-vdW-DF2 at 50 to 200 °C a dose converts or removes nearly all of the main solid in the one layer within reach, so with a deeper reach it might go on. Near or below the simulated amounts of Ni*, DFT's layers rebuild the face or react, so their saturation is unsure, and a real face may go on reacting.", "rev-vdW-DF2": 0.0, "r²SCAN+rVV10": 0.0, "optB88-vdW": 25.0, "RPBE": 0.0}, {"member": "NiSi(111)", "note": "Any metal from the precursor by itself grows at this compound face's rates, though it would soon cover the face, so such growth may be false. The precursor's carbon has no sink in the model's main runs, so any that stays shuts the face, and limits the growth by assumption. A lack of deposition by the precursor alone, or a window's upper end, is therefore no sign that it's stable. In the other limit, if its carbon can also become graphite with no barrier, which may be too easy, the precursor alone first goes on depositing at 250 °C in rev-vdW-DF2. Only bare C atoms and chains become graphite, so any other fragments can jam the face, and delay that by over 100 K. Growth counts as self-limited at 325 °C in rev-vdW-DF2, though it's unlimited at a lower temperature. Only thresholds tell the two apart, so it may still rise in step with the dose. In rev-vdW-DF2 at 325 to 400 °C a dose converts or removes nearly all of the main solid in the one layer within reach, so with a deeper reach it might go on.", "rev-vdW-DF2": 0.0, "r²SCAN+rVV10": 0.0, "optB88-vdW": 0.0, "RPBE": 0.0}, {"member": "NiSi₂(111)", "note": "With shared crowding, 0 K. Any metal from the precursor by itself grows at this compound face's rates, though it would soon cover the face, so such growth may be false. At 225 to 250 °C in rev-vdW-DF2; 250 °C in r²SCAN+rVV10; 200 °C in optB88-vdW the deposit rises in step with the precursor's dose, though the precursor alone deposits almost nothing. That run has only the shared steps, and may crowd the precursor's own O, N or Si differently, so either result may be false. The precursor's carbon has no sink in the model's main runs, so any that stays shuts the face, and limits the growth by assumption. A lack of deposition by the precursor alone, or a window's upper end, is therefore no sign that it's stable. In the other limit, if its carbon can also become graphite with no barrier, which may be too easy, the precursor alone first goes on depositing at 275 °C in rev-vdW-DF2. Only bare C atoms and chains become graphite, so any other fragments can jam the face, and delay that by over 100 K.", "rev-vdW-DF2": 25.0, "r²SCAN+rVV10": 0.0, "optB88-vdW": 25.0, "RPBE": 0.0}, {"member": "δ-Ni₂Si(100)", "note": "Any metal from the precursor by itself grows at this compound face's rates, though it would soon cover the face, so such growth may be false. The precursor's carbon has no sink in the model's main runs, so any that stays shuts the face, and limits the growth by assumption. A lack of deposition by the precursor alone, or a window's upper end, is therefore no sign that it's stable. In the other limit, if its carbon can also become graphite with no barrier, which may be too easy, the precursor alone first goes on depositing at 50 °C in rev-vdW-DF2. Only bare C atoms and chains become graphite, so any other fragments can jam the face, and delay that by over 100 K. Near or below the simulated amounts of Si*, DFT's layers rebuild the face or react, so their saturation is unsure, and a real face may go on reacting.", "rev-vdW-DF2": 0.0, "r²SCAN+rVV10": 0.0, "optB88-vdW": 0.0, "RPBE": 0.0}], "agreement": {"margin": 25.0, "all methods but RPBE": {"on_each_member's_sign": {"agree": 0, "disagree": 0, "too_close_to_tell": 4}, "on_each_pair's_order": {"agree": 0, "disagree": 0, "too_close_to_tell": 6}}, "all methods": {"on_each_member's_sign": {"agree": 0, "disagree": 0, "too_close_to_tell": 4}, "on_each_pair's_order": {"agree": 0, "disagree": 0, "too_close_to_tell": 6}}, "r²SCAN+rVV10 against rev-vdW-DF2": {"on_each_member's_sign": {"agree": 0, "disagree": 0, "too_close_to_tell": 4}, "on_each_pair's_order": {"agree": 0, "disagree": 0, "too_close_to_tell": 6}, "mean_difference": -6.25, "mean_absolute_difference_as_percent_of_the_mean_size": null, "mean_absolute_difference_in_changes_between_members_as_percent_of_their_mean_size": null}, "optB88-vdW against rev-vdW-DF2": {"on_each_member's_sign": {"agree": 0, "disagree": 0, "too_close_to_tell": 4}, "on_each_pair's_order": {"agree": 0, "disagree": 0, "too_close_to_tell": 6}, "mean_difference": 6.25, "mean_absolute_difference_as_percent_of_the_mean_size": null, "mean_absolute_difference_in_changes_between_members_as_percent_of_their_mean_size": null}, "RPBE against rev-vdW-DF2": {"on_each_member's_sign": {"agree": 0, "disagree": 0, "too_close_to_tell": 4}, "on_each_pair's_order": {"agree": 0, "disagree": 0, "too_close_to_tell": 6}, "mean_difference": -6.25, "mean_absolute_difference_as_percent_of_the_mean_size": null, "mean_absolute_difference_in_changes_between_members_as_percent_of_their_mean_size": null}}}]}